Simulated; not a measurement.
{"material": "Fd-3m Ge(100) on Aem2 Bi₂TeO₅(100)", "family": "junctions of semiconductors and insulators", "design": {"substrate": "Bi2TeO5", "film": "Ge", "fit": 1}, "method": "One abrupt interface between two stoichiometric slabs in vacuum, at 0 K, with the film strained to the substrate. Indices are on the axes of each space group's standard setting. Each crystal was relaxed beforehand in r²SCAN+rVV10 in VASP. The learned potential PET-MAD ranked its faces and endings, and with D3 chose the arrangement, and but for magnetic metals and some other magnets set the film's thinning and inner displacements and each slab's far face, which DFT holds as they are. r²SCAN+rVV10 in our DFT code (PAW, 480 eV, dipole correction) relaxed up to 6 Å on each side of the interface, and the same atoms of each slab alone, for up to three pairs of endings. The values are those of the pair with the highest work of separation less the cost of its two cuts, which is the potential's less what the bare slabs gain in DFT. Band edges are those of the unstrained bulk crystals in HSE06, plus any spin–orbit shift from r²SCAN in VASP, lined up by the atoms' potentials in each slab's middle, and followed to the interface along any field there.", "check_against_measurements": {"summary": "The valence offsets were compared with published measurements on 103 pairs, whatever face was measured, and the conduction offsets on 40, many of them derived from measured gaps. They were 0.91 and 0.93 eV off (root mean square). Half of the valence offsets were within 0.38 eV, but 19 missed by over 1 eV, and the worst by 3.9 eV. Sorted afterwards, those with a face that is said to be made neutral by a partly filled plane, or with a warning of a field, did no better than predicting no change, and those with a gap of over 6 eV were about 1.2 eV off. The work and the dipole are unchecked. About a fifth of the library was added after this comparison: most of its magnets, ordered alloys and semimetals, every crystal of over 24 atoms, and those with Pr, Nd or a noble gas.", "properties": {"valence offset": {"bar": "missed, with a mean error in a change of 0.92 eV, against a bar of 0.35 and 1.76 for predicting no change", "least_change_taken_as_resolved": "0.95 eV"}, "conduction offset": {"bar": "missed, with a mean error in a change of 0.70 eV, against a bar of 0.35 and 1.42 for predicting no change", "least_change_taken_as_resolved": "0.95 eV"}}}, "known_limit": "Our DFT code often warns that a k-mesh, which is shifted off Γ, lacks the crystal's symmetry. For 107 bulk crystals with that warning, the HSE06 gaps were within 0.1 eV of VASP's. Its effect on the slabs is untested.", "warnings": ["Only those faces of Bi₂TeO₅ that have small cells were tried, so it may have one of lower energy.", "Nothing tests how far the two crystals would react in time, or whether this interface could be grown. Other faces, endings or oxygen contents can give very different values."], "caution": "Some of these results are doubtful; see the notes after them.", "substrate": {"formula": "Bi2TeO5", "space_group": "Aem2", "lattice_lengths_A": [11.521, 16.439, 5.494], "face": "(100)", "cells_in_the_ending": 1, "outer_planes_before_relaxing": "O₂, BiTe₂ at 0.7 Å, O₂ at 1.6 Å, O₂ at 2.3 Å", "on_the_relaxed_bare_face": "each element's outermost atom lies at a depth of 0.0 Å for O, 0.6 Å for Bi and 0.7 Å for Te", "hse06_gap_eV": 3.09, "r2scan_rvv10_gap_without_spin_orbit_coupling_eV": 2.47, "spin_orbit_coupling_included": true, "bare_ionisation_energy_eV": 6.16, "bare_electron_affinity_eV": 3.07}, "film": {"formula": "Ge", "space_group": "Fd-3m", "lattice_lengths_A": [5.658, 5.658, 5.658], "face": "(100)", "cells_in_the_ending": 1, "outer_planes_before_relaxing": "Ge, Ge at 1.4 Å, Ge at 2.8 Å", "note": "The lattice lengths are the unstrained crystal's, and the bare levels the strained film's.", "hse06_gap_eV": 0.67, "r2scan_rvv10_gap_without_spin_orbit_coupling_eV": 0.44, "spin_orbit_coupling_included": true, "bare_ionisation_energy_eV": 4.39, "bare_electron_affinity_eV": 3.72}, "fit": "3 cells of Ge(100) on 1 of Bi₂TeO₅(100), with [001] along [001], in 45.2 Å² and 118 atoms; the film is strained by −2.9% and −3.1% in the plane and +2.8% along its normal", "values": {"valence_offset_eV": 3.15, "conduction_offset_eV": 0.73, "work_of_separation_J_per_m2": 0.76, "shortest_distance_across_A": 1.92, "interface_dipole_eV": 1.38, "alignment": "a broken gap (type III), with the lower conduction edge in Bi₂TeO₅ and the higher valence edge in Ge"}, "standard_errors": {"valence_offset_eV": 0.2, "conduction_offset_eV": 0.2, "interface_dipole_eV": 0.2}, "definitions": {"valence_offset_eV": "The film's valence edge less the substrate's.", "conduction_offset_eV": "The film's conduction edge less the substrate's.", "work_of_separation_J_per_m2": "The energy to part the interface into two relaxed slabs, with the film still strained.", "shortest_distance_across_A": "The shortest distance between an atom of the substrate and one of the film.", "interface_dipole_eV": "How far joining raises the film's levels against the substrate's, from where a common vacuum level puts them.", "standard_errors": "Rough allowances for tied endings, a field in a slab, charge in r²SCAN's bands or a semimetal's gap on the k-mesh. They aren't statistical, and leave out the method's own error."}, "search": ["the learned potential PET-MAD, with D3's dispersion, relaxed 32 placings, and has a work of separation of 0.83 J/m² for this one", "Bi₂TeO₅ ends, before relaxing and in one cell of its face, in O₂, BiTe₂ at 0.7 Å, O₂ at 1.6 Å, O₂ at 2.3 Å", "Ge ends, before relaxing and in one cell of its face, in Ge, Ge at 1.4 Å, Ge at 2.8 Å", "the far face of Ge, away from the interface, is capped with hydrogen, which the count of atoms includes"], "other_endings": [], "bonding": "shortest distance across 1.92 Å (Ge–O, the film's atom first); contacts within 1.17 times their covalent radii and 0.7 Å of both atoms' shortest: Ge–O 4.4 per nm² at 1.92–2.04 Å", "structure": {"cell_A": [[5.494, 0.0, 0.0], [2.747, 8.22, 0.0], [0.0, 0.0, 60.48]], "symbols": "O O Bi Te Te O O O O O Bi Bi Bi O O O O O O Bi Bi Bi O O O O O Te Te Bi O O O O Bi Te Te O O O O O Bi Bi Bi O O O O O O Bi Bi Bi O O O O O Te Te Bi O O Ge Ge Ge Ge Ge Ge Ge Ge Ge Ge Ge Ge Ge Ge Ge Ge H H Ge Ge Ge Ge Ge Ge Ge Ge Ge Ge Ge Ge Ge Ge Ge Ge H H Ge Ge Ge Ge Ge Ge Ge Ge Ge Ge Ge Ge Ge Ge Ge Ge H H", "substrate_atoms": 64, "positions_from_the_learned_potential_A": [[7.11, 5.81, 7.2], [1.6, 2.39, 7.19], [5.74, 4.11, 7.78], [2.98, 6.9, 7.89], [2.97, 1.32, 7.89], [4.08, 5.64, 8.73], [4.06, 2.6, 8.73], [7.61, 7.55, 9.42], [2.12, 0.67, 9.42], [6.39, 4.1, 9.71], [2.83, 4.11, 10.75], [5.72, 6.83, 10.88], [5.72, 1.39, 10.88], [7.27, 5.58, 11.93], [1.77, 2.64, 11.93], [4.1, 0.0, 12.14], [1.35, 0.0, 12.14], [4.52, 2.64, 12.35], [4.52, 5.58, 12.35], [2.98, 1.4, 13.4], [2.98, 6.82, 13.4], [5.57, 4.11, 13.53], [3.63, 4.11, 14.55], [4.87, 0.73, 14.87], [4.87, 7.49, 14.87], [1.32, 2.61, 15.55], [6.82, 5.61, 15.55], [5.77, 1.31, 16.4], [5.77, 6.91, 16.4], [2.9, 4.11, 16.48], [4.43, 2.39, 17.14], [4.43, 5.83, 17.14], [7.17, 5.83, 18.66], [1.68, 2.39, 18.66], [5.65, 4.11, 19.32], [3.03, 6.91, 19.41], [3.03, 1.31, 19.41], [4.07, 5.61, 20.25], [4.07, 2.61, 20.25], [7.62, 7.49, 20.93], [2.13, 0.73, 20.93], [6.38, 4.11, 21.25], [2.83, 4.11, 22.27], [5.73, 6.82, 22.4], [5.73, 1.4, 22.4], [7.27, 5.58, 23.45], [1.77, 2.64, 23.45], [4.1, 0.0, 23.66], [1.35, 0.0, 23.66], [4.51, 2.62, 23.86], [4.49, 5.57, 23.93], [2.98, 1.51, 24.93], [2.88, 6.88, 24.84], [5.45, 4.11, 25.14], [3.48, 3.6, 26.01], [4.93, 0.77, 26.43], [4.4, 5.86, 27.08], [1.15, 2.79, 27.31], [7.09, 5.75, 26.99], [5.76, 1.27, 28.04], [5.79, 6.49, 28.18], [2.9, 4.17, 27.92], [4.24, 2.16, 28.87], [5.89, 4.9, 29.27], [2.07, 6.03, 52.31], [6.17, 7.38, 50.89], [4.8, 0.53, 49.45], [3.43, 7.38, 47.99], [2.06, 6.01, 46.54], [3.43, 4.64, 45.08], [4.8, 6.01, 43.63], [3.43, 7.38, 42.18], [2.06, 6.01, 40.72], [6.18, 7.38, 39.27], [4.8, 0.53, 37.81], [3.43, 7.38, 36.36], [2.05, 6.0, 34.89], [6.16, 7.47, 33.51], [4.77, 0.49, 31.9], [3.05, 6.92, 30.48], [2.92, 6.88, 53.23], [6.76, 5.2, 53.29], [2.07, 0.55, 52.31], [0.68, 1.9, 50.89], [2.06, 3.27, 49.45], [3.43, 1.9, 47.99], [2.06, 0.53, 46.54], [6.18, 7.38, 45.08], [4.8, 0.53, 43.63], [3.43, 1.9, 42.18], [2.06, 0.53, 40.72], [0.68, 1.9, 39.27], [2.06, 3.27, 37.81], [3.43, 1.9, 36.36], [2.01, 0.59, 34.92], [0.7, 1.91, 33.33], [2.23, 3.2, 31.9], [3.06, 1.4, 30.34], [2.92, 1.4, 53.23], [4.01, 7.94, 53.29], [4.82, 3.29, 52.31], [3.43, 4.64, 50.89], [4.8, 6.01, 49.45], [6.18, 4.64, 47.99], [4.8, 3.27, 46.54], [0.68, 1.9, 45.08], [2.06, 3.27, 43.63], [6.18, 4.64, 42.18], [4.8, 3.27, 40.72], [3.43, 4.64, 39.27], [4.8, 6.01, 37.81], [6.18, 4.64, 36.36], [4.86, 3.22, 34.9], [3.48, 4.57, 33.5], [4.74, 6.1, 32.12], [6.69, 5.22, 30.97], [5.66, 4.14, 53.23], [4.01, 2.46, 53.29]], "relaxed_positions_A": [[7.11, 5.81, 7.2], [1.6, 2.39, 7.19], [5.74, 4.11, 7.78], [2.98, 6.9, 7.89], [2.97, 1.32, 7.89], [4.08, 5.64, 8.73], [4.06, 2.6, 8.73], [7.61, 7.55, 9.42], [2.12, 0.67, 9.42], [6.39, 4.1, 9.71], [2.83, 4.11, 10.75], [5.72, 6.83, 10.88], [5.72, 1.39, 10.88], [7.27, 5.58, 11.93], [1.77, 2.64, 11.93], [4.1, 0.0, 12.14], [1.35, 0.0, 12.14], [4.52, 2.64, 12.35], [4.52, 5.58, 12.35], [2.98, 1.4, 13.4], [2.98, 6.82, 13.4], [5.57, 4.11, 13.53], [3.63, 4.11, 14.55], [4.87, 0.73, 14.87], [4.87, 7.49, 14.87], [1.32, 2.61, 15.55], [6.82, 5.61, 15.55], [5.77, 1.31, 16.4], [5.77, 6.91, 16.4], [2.9, 4.11, 16.48], [4.43, 2.39, 17.14], [4.43, 5.83, 17.14], [7.17, 5.83, 18.66], [1.68, 2.39, 18.66], [5.65, 4.11, 19.32], [3.03, 6.91, 19.41], [3.03, 1.31, 19.41], [4.07, 5.61, 20.25], [4.07, 2.61, 20.25], [7.62, 7.49, 20.93], [2.13, 0.73, 20.93], [6.38, 4.11, 21.25], [2.83, 4.11, 22.27], [5.73, 6.82, 22.4], [5.73, 1.4, 22.4], [7.27, 5.58, 23.45], [1.77, 2.64, 23.45], [4.1, 0.0, 23.66], [1.35, 0.0, 23.66], [4.5, 2.62, 23.85], [4.49, 5.57, 23.91], [2.99, 1.52, 24.95], [2.89, 6.88, 24.85], [5.43, 4.12, 25.16], [3.45, 3.6, 25.96], [4.96, 0.79, 26.4], [4.44, 5.8, 26.98], [1.14, 2.81, 27.28], [7.1, 5.78, 26.95], [5.78, 1.28, 28.02], [5.77, 6.51, 28.11], [2.87, 4.18, 27.9], [4.25, 2.15, 28.8], [5.91, 4.94, 29.19], [2.08, 6.05, 52.2], [6.18, 7.4, 50.78], [4.81, 0.55, 49.33], [3.43, 7.4, 47.88], [2.06, 6.03, 46.43], [3.43, 4.66, 44.97], [4.81, 6.03, 43.52], [3.43, 7.4, 42.06], [2.06, 6.03, 40.61], [6.18, 7.4, 39.16], [4.81, 0.55, 37.7], [3.43, 7.4, 36.25], [2.05, 6.02, 34.79], [6.15, 7.49, 33.43], [4.77, 0.49, 31.82], [3.04, 6.92, 30.39], [2.92, 6.9, 53.12], [6.76, 5.23, 53.18], [2.08, 0.57, 52.2], [0.68, 1.92, 50.78], [2.06, 3.29, 49.33], [3.43, 1.92, 47.88], [2.06, 0.55, 46.43], [6.18, 7.4, 44.97], [4.81, 0.55, 43.52], [3.43, 1.92, 42.06], [2.06, 0.55, 40.61], [0.69, 1.92, 39.16], [2.06, 3.29, 37.7], [3.43, 1.92, 36.25], [2.01, 0.62, 34.82], [0.69, 1.92, 33.22], [2.24, 3.21, 31.8], [3.04, 1.39, 30.26], [2.92, 1.42, 53.12], [4.01, 7.97, 53.18], [4.82, 3.31, 52.2], [3.43, 4.66, 50.78], [4.81, 6.03, 49.33], [6.18, 4.66, 47.88], [4.81, 3.29, 46.43], [0.69, 1.92, 44.97], [2.06, 3.29, 43.52], [6.18, 4.66, 42.06], [4.81, 3.29, 40.61], [3.43, 4.66, 39.16], [4.81, 6.03, 37.7], [6.18, 4.66, 36.25], [4.86, 3.24, 34.81], [3.47, 4.59, 33.41], [4.73, 6.12, 32.04], [6.69, 5.23, 30.92], [5.67, 4.16, 53.12], [4.01, 2.49, 53.18]], "largest_force_eV_per_A": 0.018}, "notes_on_the_results": {"warnings": ["Alone, the slab of Ge has states deep in its gap, as a face that isn't fully reconstructed does. Its bare levels, the dipole and the work may therefore be far from a real surface's, and so may the line-up where the crystals hardly bond.", "In r²SCAN's narrower gaps the two crystals' bands overlap, so charge that passes between them may make the offsets too small.", "The joined cell has rearranged, moving an atom of O in Bi₂TeO₅ by 1.8 Å, and another search could end elsewhere."]}, "run_times": ["structure search with the learned potential PET-MAD and D3 (118 atoms): 312 s on 16 vCPUs (AMD EPYC).", "r²SCAN+rVV10 potentials and edges of a bulk crystal in our DFT code, 2 runs (2 to 32 atoms): 3 to 11 s each on 16 vCPUs (AMD EPYC).", "HSE06 band edges of a bulk crystal in our DFT code (32 atoms): 25 s on 60 vCPUs (AMD EPYC).", "HSE06 band edges of a bulk crystal in our DFT code (2 atoms): 4 s on 16 vCPUs (AMD EPYC).", "r²SCAN+rVV10 relaxation of a slab in our DFT code, 3 runs (54 to 118 atoms): 62 to 481 s each on 16 vCPUs (AMD EPYC, Intel Xeon).", "r²SCAN+rVV10 single point of a slab in our DFT code, 3 runs (54 to 118 atoms): 40 to 223 s each on 16 vCPUs (AMD EPYC, Intel Xeon)."]}